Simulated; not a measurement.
{"property": "local vibrational modes of a defect", "host": "monoclinic HfO₂", "formula": "HfO2", "defect": "Ti on a site of Hf paired with an interstitial O", "symbol": "Ti_Hf–O_i", "charge": "+2", "space_group_of_the_host": "P2_1/c", "series": ["Local modes of an interstitial O paired with another defect, in monoclinic HfO₂", "Local modes of Ti_Hf–O_i in monoclinic HfO₂, by charge", "Local modes of Ti_Hf–O_i(+2) across hosts"], "method": "Every value is calculated by DFT, and not measured, in the plane-wave PAW program VASP 6.6.1, and is in the meta-GGA r²SCAN unless it's under another method's name. The cell has 96 sites, on the lattice of r²SCAN in our DFT code, with one mean-value k-point, a cutoff of 500 eV and the PAW files Hf_sv_GW, O_GW_new and Ti_sv_GW. Its charge has a uniform background, and its forces no correction for that. Each run began with a rough one in PBEsol, from neutral atoms, whose mismatch in charge can set off a BRMIX warning there. The form and spin that it starts from were the lowest at this charge in HSE06, in a search of many sites, shapes and spins in our DFT code, on an earlier build, in which this charge is stable for some Fermi levels. That leaves out states whose carrier spreads into the host's bands. Such a search misses a lower form in about 4% of cases. r²SCAN relaxed that start, and moved the light atom (O#1) by ±0.02 Å along three axes. The other force constants began as the perfect supercell's in r²SCAN, with guessed springs for new bonds. Those that a local mode needs were then calculated, by further moves along it, until at least 95% of it lay along calculated moves. That analysis is by our own code. To compare methods, the screened hybrid HSE06 and the GGAs PBEsol and RPBE were each set to relax the defect in that cell, and to move it there along the highest of those modes, up to three (only the highest of a degenerate set), allowing for a small change in their shape. All keep that one lattice. Each method's own would change its values. There is no dispersion term, spin–orbit coupling, temperature or zero-point expansion of the lattice.", "lab_check": "For modes of heavier atoms, r²SCAN passed a check against 45 measured lines in semiconductors, with none in an oxide. It found no mode for one. Its harmonic values of the rest were 2.0% off on average and 9% at worst, and its changes between defects in one host were 8% off, with the right sign in 269 of the 270 that were over 3%. HSE06 was about 2% off, and PBEsol and RPBE 3 to 4% too low. Over both H and heavier atoms, 45 isotope shifts were 4.6% off. Most of the measured lines were read in abstracts, reviews and tables, and no mode in a gap of the host's bands was among them.", "known_error": "In 95 defects in oxides, nitrides and other crystals with wide gaps, a cell of about twice this size changed local modes by 0.5% on average and 2.6% at most, but for one that relaxed otherwise. A 2×2×2 k-mesh changed those of about 120 defects by 0.2% on average and 3% at most. Harder PAW files at 950 eV changed 115 defects' modes by 0.5% on average and 7% at most. Moving every atom changed three defects' by at most 0.2%. A mode near a band's edge can count as local in one cell and not in another, and one can be missed if it's weakly localised, above all in a gap, or if it lies mostly on a displaced neighbour. Under 1,000 cm⁻¹ HSE06's values, which come from its forces, are now and then rough. ", "definitions": "A local mode here lies outside the perfect crystal's phonon bands (over 1% above their top, or in a gap and 2.5% clear of them), and has at least 30% of its kinetic energy on the light atoms and their neighbours. The defect's other atoms may have modes of their own, which are given apart, and only where they were calculated and lie over 2% above the bands. The point group is that of the atoms within about 3 Å of the defect, to 0.05 Å. Modes that it makes degenerate are given as one, at their mean, since the cell's shape and its k-points can split them, and can lower the point group too. Wavenumbers are harmonic unless they're called anharmonic, and are for each element's commonest isotope. Whether a mode shows in infrared absorption or Raman scattering isn't calculated. A light atom's force constants and own wavenumbers are with every other atom held, along its three principal axes, and aren't lines of a spectrum. Its quartiles are those of the wavenumbers among which its kinetic energy along that axis is shared once all atoms move. Inside the host's bands these are rough, since they rest mostly on the perfect crystal's force constants, and are no sharp lines. A small v is a vacancy.", "structure_in_r²SCAN": {"shape": "One Ti lies 0.32 Å from a 7-fold site of Hf, with 8 O at 1.92 to 2.24 Å. One O lies between the sites, with 2 O at 1.46 to 1.48 Å, 1 Ti at 2.18 Å and 1 Hf at 2.73 Å. Those two atoms are 2.18 Å apart.", "point_group": "C1", "atoms_Å": {"O#1": "0.000 0.000 0.000", "O#2": "0.282 1.363 -0.427", "O#3": "-0.057 -0.916 -1.162", "Ti#4": "1.862 -0.062 -1.126", "Hf#5": "-1.772 -0.423 2.029"}, "largest_force_left_eV/Å": 0.006}, "electrons_in_r²SCAN": {"net_spin_μB": 0, "least_gap_within_one_spin_at_the_k_point_eV": 2.91, "energies_of_other_net_spins_above_it_unrelaxed_eV": {"2 μB": 3.06}}, "top_of_the_host's_phonon_bands_in_r²SCAN": "820 cm⁻¹, from the force constants of a perfect cell of 144 sites. Those lack the long-range field of the longest longitudinal optical waves, which may lie higher, or in a gap. Without that field a gap among the optical bands can also close, and a mode in it then isn't listed.", "local_modes": [{"r²SCAN_wavenumber_cm⁻¹": 852, "degeneracy": 1, "lies": "4% above the host's phonon bands, but so near them that the longest longitudinal optical waves, which the cell lacks, may reach it", "shares_of_its_kinetic_energy": {"O#1": 0.48, "O#2": 0.29, "O#3": 0.19}, "moves_for_a_longest_of_1": {"O#1": "-0.10 -0.42 0.90", "O#2": "-0.05 0.65 -0.43", "O#3": "-0.06 -0.11 -0.62", "Ti#4": "0.05 -0.02 -0.01"}, "changes_of_bonds_with_those_moves": {"O#1–O#2": 1.4, "O#1–O#3": 1.0, "O#1–Ti#4": 0.58, "O#1–Hf#5": -0.8}, "isotopes_in_r²SCAN": [{"change": "¹⁸O in place of ¹⁶O at O#1", "wavenumber_cm⁻¹": 829, "shift_cm⁻¹": -22.5}], "by_method_cm⁻¹": {"r²SCAN": 852, "HSE06": 958, "PBEsol": 831, "RPBE": 804}, "methods'_range_as_%_of_their_mean": 17.8}], "light_atoms_in_r²SCAN": [{"atom": "O#1", "neighbours_Å": {"O#2": 1.456, "O#3": 1.481, "Ti#4": 2.177, "Hf#5": 2.727}, "principal_axes": [{"axis": "0.08 0.36 -0.93", "force_constant_eV/Å²": 23.9, "own_wavenumber_cm⁻¹": 637, "quartiles_cm⁻¹": [260, 650, 850]}, {"axis": "0.01 -0.93 -0.36", "force_constant_eV/Å²": 15.0, "own_wavenumber_cm⁻¹": 505, "quartiles_cm⁻¹": [350, 490, 640]}, {"axis": "1.00 -0.02 0.08", "force_constant_eV/Å²": 5.31, "own_wavenumber_cm⁻¹": 300, "quartiles_cm⁻¹": [250, 260, 330]}]}], "bonds_by_method_Å": {"mean from O#1 to O#2 and O#3": {"r²SCAN": 1.468, "HSE06": 1.428, "PBEsol": 1.47, "RPBE": 1.487}}, "host_crystal": {"primitive_cell_Å": ["5.1136 0.0000 -0.0068", "0.0000 5.1816 0.0000", "-0.8647 0.0000 5.2237"], "supercell_matrices": {"96 sites": [[0, 0, -2], [2, 0, 1], [-1, -2, 0]]}}, "run_times": ["r²SCAN relaxation, force constants and local modes, in VASP, in the small cell (97 atoms): 2,053 s on 16 vCPUs (AMD EPYC).", "HSE06 relaxation and displacements, in VASP, in the small cell (97 atoms): 6,673 s on 32 vCPUs (AMD EPYC).", "PBEsol relaxation and displacements, in VASP, in the small cell (97 atoms): 954 s on 16 vCPUs (AMD EPYC).", "RPBE relaxation and displacements, in VASP, in the small cell (97 atoms): 1,030 s on 16 vCPUs (Intel Xeon).", "r²SCAN single point at another spin, in VASP, in the small cell (97 atoms): 205 s on 32 vCPUs (AMD EPYC)."]}